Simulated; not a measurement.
{"material": "Fm-3m SrF₂(111) on P6₃/mmc WS₂(0001)", "family": "junctions of semiconductors and insulators", "design": {"substrate": "WS2", "film": "SrF2", "fit": 1}, "method": "One abrupt interface between two stoichiometric slabs in vacuum, at 0 K, with the film strained to the substrate. Indices are on the axes of each space group's standard setting. Each crystal was relaxed beforehand in r²SCAN+rVV10 in VASP. The learned potential PET-MAD ranked its faces and endings, and with D3 chose the arrangement, and but for magnetic metals and some other magnets set the film's thinning and inner displacements and each slab's far face, which DFT holds as they are. r²SCAN+rVV10 in our DFT code (PAW, 480 eV, dipole correction) relaxed up to 6 Å on each side of the interface, and the same atoms of each slab alone, for up to three pairs of endings. The values are those of the pair with the highest work of separation less the cost of its two cuts, which is the potential's less what the bare slabs gain in DFT. Band edges are those of the unstrained bulk crystals in HSE06, plus any spin–orbit shift from r²SCAN in VASP, lined up by the atoms' potentials in each slab's middle, and followed to the interface along any field there.", "check_against_measurements": {"summary": "The valence offsets were compared with published measurements on 103 pairs, whatever face was measured, and the conduction offsets on 40, many of them derived from measured gaps. They were 0.91 and 0.93 eV off (root mean square). Half of the valence offsets were within 0.38 eV, but 19 missed by over 1 eV, and the worst by 3.9 eV. Sorted afterwards, those with a face that is said to be made neutral by a partly filled plane, or with a warning of a field, did no better than predicting no change, and those with a gap of over 6 eV were about 1.2 eV off. The work and the dipole are unchecked. About a fifth of the library was added after this comparison: most of its magnets, ordered alloys and semimetals, every crystal of over 24 atoms, and those with Pr, Nd or a noble gas.", "properties": {"valence offset": {"bar": "missed, with a mean error in a change of 0.92 eV, against a bar of 0.35 and 1.76 for predicting no change", "least_change_taken_as_resolved": "0.95 eV"}, "conduction offset": {"bar": "missed, with a mean error in a change of 0.70 eV, against a bar of 0.35 and 1.42 for predicting no change", "least_change_taken_as_resolved": "0.95 eV"}}}, "known_limit": "Our DFT code often warns that a k-mesh, which is shifted off Γ, lacks the crystal's symmetry. For 107 bulk crystals with that warning, the HSE06 gaps were within 0.1 eV of VASP's. Its effect on the slabs is untested.", "warnings": ["Nothing tests how far the two crystals would react in time, or whether this interface could be grown. Other faces, endings or oxygen contents can give very different values."], "substrate": {"formula": "WS2", "space_group": "P6_3/mmc", "lattice_lengths_A": [3.167, 3.167, 12.419], "face": "(0001)", "cells_in_the_ending": 1, "outer_planes_before_relaxing": "S, W at 1.6 Å", "on_the_relaxed_bare_face": "each element's outermost atom lies at a depth of 0.0 Å for S and 1.6 Å for W", "hse06_gap_eV": 1.5, "r2scan_rvv10_gap_without_spin_orbit_coupling_eV": 1.11, "spin_orbit_coupling_included": true, "bare_ionisation_energy_eV": 5.46, "bare_electron_affinity_eV": 3.95}, "film": {"formula": "SrF2", "space_group": "Fm-3m", "lattice_lengths_A": [5.774, 5.774, 5.774], "face": "(111)", "cells_in_the_ending": 1, "outer_planes_before_relaxing": "F, Sr at 0.8 Å, F at 1.7 Å", "on_the_relaxed_bare_face": "each element's outermost atom lies at a depth of 0.0 Å for F and 0.8 Å for Sr", "note": "The lattice lengths are the unstrained crystal's, and the bare levels the strained film's.", "hse06_gap_eV": 9.07, "r2scan_rvv10_gap_without_spin_orbit_coupling_eV": 7.5, "spin_orbit_coupling_included": true, "bare_ionisation_energy_eV": 9.28, "bare_electron_affinity_eV": 0.21}, "fit": "4 cells of SrF₂(111) on 7 of WS₂(0001), with [01-1] along [5-4-10], in 60.8 Å² and 156 atoms; the film is strained by +2.6% and +2.6% in the plane and −2.2% along its normal", "values": {"valence_offset_eV": -3.63, "conduction_offset_eV": 3.93, "work_of_separation_J_per_m2": 0.27, "shortest_distance_across_A": 2.94, "interface_dipole_eV": 0.19, "alignment": "straddling (type I), with the lower conduction edge in WS₂ and the higher valence edge in WS₂"}, "standard_errors": {}, "definitions": {"valence_offset_eV": "The film's valence edge less the substrate's.", "conduction_offset_eV": "The film's conduction edge less the substrate's.", "work_of_separation_J_per_m2": "The energy to part the interface into two relaxed slabs, with the film still strained.", "shortest_distance_across_A": "The shortest distance between an atom of the substrate and one of the film.", "interface_dipole_eV": "How far joining raises the film's levels against the substrate's, from where a common vacuum level puts them."}, "search": ["the learned potential PET-MAD, with D3's dispersion, relaxed 32 placings, and has a work of separation of 0.29 J/m² for this one", "WS₂ ends, before relaxing and in one cell of its face, in S, W at 1.6 Å", "SrF₂ ends, before relaxing and in one cell of its face, in F, Sr at 0.8 Å, F at 1.7 Å"], "other_endings": [], "bonding": "shortest distance across 2.94 Å (F–S, the film's atom first); contacts within 1.17 times their covalent radii and 0.7 Å of both atoms' shortest: Sr–S 1.6 per nm² at 3.50 Å", "structure": {"cell_A": [[-1.584, 8.229, 0.0], [-6.335, -5.486, 0.0], [0.0, 0.0, 56.0]], "symbols": "S W S S W S S W S S W S S W S S W S S W S S W S S W S S W S S W S S W S S W S S W S S W S S W S S W S S W S S W S S W S S W S S W S S W S S W S S W S S W S S W S S W S F Sr F F Sr F F Sr F F Sr F F Sr F F Sr F F Sr F F Sr F F Sr F F Sr F F Sr F F Sr F F Sr F F Sr F F Sr F F Sr F F Sr F F Sr F F Sr F F Sr F F Sr F F Sr F F Sr F F Sr F", "substrate_atoms": 84, "positions_from_the_learned_potential_A": [[-3.17, -1.83, 6.91], [-4.75, -0.92, 8.47], [-3.17, -1.83, 10.03], [-4.75, -0.91, 13.09], [-3.17, -1.83, 14.65], [-4.75, -0.91, 16.21], [-3.17, -1.83, 19.3], [-4.75, -0.91, 20.86], [-3.17, -1.83, 22.42], [-4.76, -0.91, 25.49], [-3.17, -1.83, 27.04], [-4.75, -0.93, 28.59], [-4.75, 0.91, 6.91], [-6.34, 1.83, 8.47], [-4.75, 0.91, 10.03], [-6.33, 1.83, 13.09], [-4.75, 0.91, 14.65], [-6.33, 1.83, 16.21], [-4.75, 0.91, 19.3], [-6.33, 1.83, 20.86], [-4.75, 0.91, 22.42], [-6.33, 1.83, 25.5], [-4.75, 0.91, 27.06], [-6.33, 1.83, 28.62], [-1.58, 0.91, 6.91], [-3.17, 1.83, 8.47], [-1.58, 0.91, 10.03], [-3.17, 1.83, 13.09], [-1.58, 0.91, 14.65], [-3.17, 1.83, 16.21], [-1.58, 0.91, 19.3], [-3.17, 1.83, 20.86], [-1.58, 0.91, 22.42], [-3.17, 1.83, 25.49], [-1.58, 0.92, 27.05], [-3.17, 1.83, 28.61], [-3.17, 3.66, 6.91], [-4.75, 4.57, 8.47], [-3.17, 3.66, 10.03], [-4.75, 4.57, 13.09], [-3.17, 3.66, 14.65], [-4.75, 4.57, 16.21], [-3.17, 3.66, 19.3], [-4.75, 4.57, 20.86], [-3.17, 3.66, 22.42], [-4.75, 4.57, 25.48], [-3.16, 3.66, 27.05], [-4.74, 4.59, 28.59], [-6.33, 3.66, 6.91], [-6.34, -3.66, 8.47], [-6.33, 3.66, 10.03], [-6.33, -3.66, 13.09], [-6.33, 3.66, 14.65], [-6.33, -3.66, 16.21], [-6.33, 3.66, 19.3], [-6.33, -3.66, 20.86], [-6.33, 3.66, 22.42], [-6.33, -3.66, 25.49], [-6.33, 3.66, 27.05], [-6.32, -3.66, 28.61], [-6.33, -1.83, 6.91], [-1.58, 4.57, 8.47], [-6.33, -1.83, 10.03], [-1.58, 4.57, 13.09], [-6.33, -1.83, 14.65], [-1.58, 4.57, 16.21], [-6.33, -1.83, 19.3], [-1.58, 4.57, 20.86], [-6.33, -1.83, 22.42], [-1.58, 4.58, 25.49], [-6.34, -1.83, 27.05], [-1.58, 4.57, 28.61], [-1.58, 6.4, 6.91], [-1.58, -0.92, 8.47], [-1.58, 6.4, 10.03], [-1.58, -0.91, 13.09], [-1.58, 6.4, 14.65], [-1.58, -0.91, 16.21], [-1.58, 6.4, 19.3], [-1.58, -0.91, 20.86], [-1.58, 6.4, 22.42], [-1.57, -0.91, 25.49], [-1.58, 6.4, 27.06], [-1.6, -0.91, 28.6], [-2.82, 4.39, 49.09], [-2.02, 6.67, 48.34], [-2.82, -2.02, 47.55], [-2.02, 6.67, 45.89], [-2.82, -2.02, 45.1], [-2.82, 4.38, 44.31], [-2.82, -2.02, 42.62], [-2.82, 4.38, 41.83], [-2.02, 6.67, 41.05], [-2.82, 4.38, 39.36], [-2.02, 6.67, 38.57], [-2.82, -2.02, 37.79], [-2.02, 6.67, 36.1], [-2.81, -2.02, 35.3], [-2.81, 4.39, 34.53], [-2.81, -2.02, 32.86], [-2.81, 4.38, 32.06], [-2.0, 6.66, 31.38], [-5.19, -2.47, 49.09], [-4.4, -0.19, 48.34], [-6.78, -0.65, 47.55], [-4.4, -0.19, 45.89], [-6.78, -0.65, 45.1], [-5.19, -2.48, 44.31], [-6.77, -0.65, 42.62], [-5.19, -2.48, 41.83], [-4.4, -0.19, 41.05], [-5.19, -2.48, 39.36], [-4.4, -0.19, 38.57], [-6.78, -0.65, 37.79], [-4.4, -0.19, 36.1], [-6.77, -0.65, 35.31], [-5.19, -2.47, 34.52], [-6.77, -0.66, 32.87], [-5.19, -2.47, 32.07], [-4.39, -0.16, 31.41], [-2.03, 0.27, 49.09], [-1.23, 2.55, 48.34], [-3.61, 2.1, 47.55], [-1.23, 2.55, 45.89], [-3.61, 2.09, 45.1], [-2.02, 0.27, 44.31], [-3.61, 2.1, 42.62], [-2.02, 0.27, 41.83], [-1.23, 2.55, 41.05], [-2.02, 0.27, 39.36], [-1.23, 2.55, 38.57], [-3.61, 2.09, 37.79], [-1.23, 2.55, 36.1], [-3.61, 2.1, 35.31], [-2.02, 0.26, 34.52], [-3.59, 2.1, 32.88], [-2.01, 0.27, 32.06], [-1.24, 2.56, 31.34], [-5.98, 1.64, 49.09], [-5.19, 3.92, 48.34], [-5.98, -4.76, 47.55], [-5.19, 3.93, 45.89], [-5.99, -4.77, 45.1], [-5.98, 1.64, 44.31], [-5.98, -4.76, 42.62], [-5.98, 1.64, 41.83], [-5.19, 3.92, 41.05], [-5.98, 1.64, 39.36], [-5.19, 3.92, 38.57], [-5.98, -4.76, 37.79], [-5.19, 3.92, 36.1], [-5.99, -4.76, 35.31], [-5.98, 1.64, 34.54], [-5.99, -4.75, 32.87], [-5.99, 1.64, 32.08], [-5.21, 3.9, 31.4]], "relaxed_positions_A": [[-3.17, -1.83, 6.91], [-4.75, -0.92, 8.47], [-3.17, -1.83, 10.03], [-4.75, -0.91, 13.09], [-3.17, -1.83, 14.65], [-4.75, -0.91, 16.21], [-3.17, -1.83, 19.3], [-4.75, -0.91, 20.86], [-3.17, -1.83, 22.42], [-4.75, -0.91, 25.5], [-3.16, -1.82, 27.05], [-4.75, -0.92, 28.62], [-4.75, 0.91, 6.91], [-6.34, 1.83, 8.47], [-4.75, 0.91, 10.03], [-6.33, 1.83, 13.09], [-4.75, 0.91, 14.65], [-6.33, 1.83, 16.21], [-4.75, 0.91, 19.3], [-6.33, 1.83, 20.86], [-4.75, 0.91, 22.42], [-6.33, 1.83, 25.51], [-4.75, 0.91, 27.07], [-6.33, 1.83, 28.64], [-1.58, 0.91, 6.91], [-3.17, 1.83, 8.47], [-1.58, 0.91, 10.03], [-3.17, 1.83, 13.09], [-1.58, 0.91, 14.65], [-3.17, 1.83, 16.21], [-1.58, 0.91, 19.3], [-3.17, 1.83, 20.86], [-1.58, 0.91, 22.42], [-3.16, 1.83, 25.51], [-1.58, 0.92, 27.07], [-3.17, 1.83, 28.64], [-3.17, 3.66, 6.91], [-4.75, 4.57, 8.47], [-3.17, 3.66, 10.03], [-4.75, 4.57, 13.09], [-3.17, 3.66, 14.65], [-4.75, 4.57, 16.21], [-3.17, 3.66, 19.3], [-4.75, 4.57, 20.86], [-3.17, 3.66, 22.42], [-4.74, 4.57, 25.5], [-3.16, 3.66, 27.07], [-4.74, 4.59, 28.62], [-6.33, 3.66, 6.91], [-6.34, -3.66, 8.47], [-6.33, 3.66, 10.03], [-6.33, -3.66, 13.09], [-6.33, 3.66, 14.65], [-6.33, -3.66, 16.21], [-6.33, 3.66, 19.3], [-6.33, -3.66, 20.86], [-6.33, 3.66, 22.42], [-6.33, -3.66, 25.5], [-6.32, 3.66, 27.07], [-6.32, -3.66, 28.63], [-6.33, -1.83, 6.91], [-1.58, 4.57, 8.47], [-6.33, -1.83, 10.03], [-1.58, 4.57, 13.09], [-6.33, -1.83, 14.65], [-1.58, 4.57, 16.21], [-6.33, -1.83, 19.3], [-1.58, 4.57, 20.86], [-6.33, -1.83, 22.42], [-1.58, 4.58, 25.51], [-6.33, -1.83, 27.07], [-1.58, 4.57, 28.64], [-1.58, 6.4, 6.91], [-1.58, -0.92, 8.47], [-1.58, 6.4, 10.03], [-1.58, -0.91, 13.09], [-1.58, 6.4, 14.65], [-1.58, -0.91, 16.21], [-1.58, 6.4, 19.3], [-1.58, -0.91, 20.86], [-1.58, 6.4, 22.42], [-1.57, -0.91, 25.5], [-1.58, 6.4, 27.08], [-1.59, -0.91, 28.63], [-2.82, 4.39, 49.11], [-2.02, 6.67, 48.35], [-2.82, -2.01, 47.56], [-2.03, 6.67, 45.9], [-2.82, -2.02, 45.11], [-2.82, 4.38, 44.33], [-2.82, -2.02, 42.64], [-2.82, 4.39, 41.85], [-2.03, 6.67, 41.07], [-2.82, 4.38, 39.38], [-2.03, 6.67, 38.59], [-2.82, -2.02, 37.81], [-2.03, 6.67, 36.12], [-2.82, -2.02, 35.33], [-2.82, 4.39, 34.54], [-2.82, -2.02, 32.88], [-2.82, 4.38, 32.1], [-2.01, 6.66, 31.39], [-5.19, -2.47, 49.11], [-4.4, -0.19, 48.35], [-6.78, -0.64, 47.56], [-4.4, -0.19, 45.9], [-6.78, -0.65, 45.11], [-5.19, -2.47, 44.33], [-6.78, -0.64, 42.64], [-5.19, -2.47, 41.85], [-4.4, -0.19, 41.07], [-5.19, -2.47, 39.38], [-4.4, -0.19, 38.59], [-6.78, -0.64, 37.81], [-4.4, -0.19, 36.12], [-6.78, -0.64, 35.34], [-5.19, -2.47, 34.54], [-6.78, -0.66, 32.89], [-5.2, -2.47, 32.1], [-4.39, -0.16, 31.43], [-2.03, 0.27, 49.11], [-1.23, 2.56, 48.35], [-3.61, 2.1, 47.56], [-1.23, 2.56, 45.9], [-3.61, 2.1, 45.11], [-2.03, 0.27, 44.33], [-3.61, 2.1, 42.64], [-2.03, 0.27, 41.85], [-1.23, 2.56, 41.07], [-2.03, 0.27, 39.38], [-1.23, 2.56, 38.59], [-3.61, 2.1, 37.81], [-1.23, 2.56, 36.12], [-3.61, 2.1, 35.33], [-2.03, 0.27, 34.54], [-3.59, 2.11, 32.9], [-2.02, 0.28, 32.1], [-1.24, 2.57, 31.35], [-5.99, 1.65, 49.11], [-5.19, 3.93, 48.35], [-5.99, -4.76, 47.56], [-5.19, 3.93, 45.9], [-5.99, -4.76, 45.11], [-5.99, 1.64, 44.33], [-5.98, -4.76, 42.64], [-5.98, 1.64, 41.85], [-5.19, 3.93, 41.07], [-5.98, 1.64, 39.38], [-5.19, 3.93, 38.59], [-5.99, -4.76, 37.81], [-5.19, 3.93, 36.12], [-5.99, -4.76, 35.33], [-5.99, 1.64, 34.55], [-6.0, -4.75, 32.89], [-5.99, 1.64, 32.11], [-5.22, 3.91, 31.43]], "largest_force_eV_per_A": 0.073}, "run_times": ["structure search with the learned potential PET-MAD and D3 (156 atoms): 132 s on 16 vCPUs (AMD EPYC).", "r²SCAN+rVV10 potentials and edges of a bulk crystal in our DFT code, 2 runs (3 to 6 atoms): 7 to 8 s each on 16 vCPUs (AMD EPYC, Intel Xeon).", "HSE06 band edges of a bulk crystal in our DFT code, 2 runs (3 to 6 atoms): 9 to 10 s each on 16 vCPUs (AMD EPYC, Intel Xeon).", "r²SCAN+rVV10 relaxation of a slab in our DFT code, 3 runs (72 to 156 atoms): 19 to 416 s each on 16 vCPUs (AMD EPYC, Intel Xeon).", "r²SCAN+rVV10 single point of a slab in our DFT code, 3 runs (72 to 156 atoms): 45 to 262 s each on 16 vCPUs (AMD EPYC)."]}